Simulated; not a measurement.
{"formula": "FrAlH4", "space_group": "I4_1/amd", "property": "band gap", "method": {"name": "HSE06, without phonons or spin–orbit coupling, but for the values that name the coupling", "program": "dft", "known_error": "In our tests on crystals other than halides to which it gave 4 to 6 eV, HSE06 missed 14 measured band gaps by 0.4 eV on average, nearly always too narrow, and 28 edges of absorption by as much, either way."}, "notes": ["HSE06's band edges were sought on its k-mesh, at points where the ground state's bands lie at or near their edges, and where its own levels pointed to a narrower gap. So a place that symmetry doesn't fix is usually taken from those bands, and is only rough.", "The change that spin–orbit coupling makes to the gap is from HSE06 made self-consistent with it.", "Coordinates of k are in the reciprocal axes of the conventional cell.", "The remaining notes are on the crystal's structure and ground state.", "Nearly all the compounds of Fr from which the hull is built are copies of like elements' compounds, so a missing competing phase is likelier than usual."], "values": {"band_gap_eV": 5.52, "gap_type": "indirect", "valence_top_at": "near k = (0.23, 0.23, 0)", "conduction_bottom_at": "Γ", "least_direct_gap_eV": 5.66, "least_direct_gap_at": "Γ", "band_gap_with_spin_orbit_eV": 5.51, "least_direct_gap_with_spin_orbit_eV": 5.64}, "structure": {"origin_choice": 2, "cell": {"a": 5.73, "c": 14.672}, "sites": [["Fr", "4a", 0, 0.75, 0.125], ["Al", "4b", 0, 0.25, 0.375], ["H", "16h", 0, 0.0151, 0.3127]], "relaxed_in": "r²SCAN", "starting_structure": "a guess, made by putting other elements into another crystal's structure, with its cell estimated from like compounds, by learned potentials and a fit to DFT's volumes"}, "ground_state": {"method": "r²SCAN", "program": "dft", "energy_above_hull_meV_per_atom": 0, "band_gap_eV": 4.81, "band_gap_with_spin_orbit_eV": 4.81, "magnetic_order": "none"}, "run_times": {"this_property": ["HSE06 single point with band energies, 2 runs (12 atoms): 6 s (16 k-points, bands at 1 k-point) and 10 s (32 k-points, bands at 3 k-points) on 16 vCPUs (Intel Xeon).", "HSE06+SOC single point with band energies (12 atoms, 16 k-points, bands at 1 k-point): 2.1 min on 32 vCPUs (Intel Xeon).", "Together these used 71 vCPU-minutes."]}}